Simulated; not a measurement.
{"series": "Reactions of MoH(O)2I in the gas: exchange at Mo–I", "what_changes": "the other molecule", "about": "These values are gathered from the members' own records, and the series may have further members that aren't given here. A pair of members is compared in the methods that have both. The methods disagree on it if two put it in opposite orders, each by more than any stated margin, and it's otherwise too close to tell if one is within that margin. Signs are counted likewise. A percentage is null where the mean size is within the margin. Agreement between methods doesn't show that they're right.", "quantities": [{"quantity": "the reaction's enthalpy at 298 K, in kJ/mol", "methods_and_checks": ["Single points in def2-TZVPD in PySCF, on ωB97X-D3(BJ) structures (or in a few cases ωB97X-V's) that the learned potential OrbMol-v2 proposed, with harmonic thermal terms. Each is one reaction of free molecules in the gas, which was listed by rule, and the pair may react faster in another way. Against measurements on small molecules, ωB97M-V missed three of our five marks. Its reaction enthalpies are off by 7 kJ/mol on average (8%) in 27 cases with no transition metal, which passed, and by 20 (24%) in 14 with one, which missed. Its 16 rates of abstraction are off threefold on average, which passed. Its 12 other rates are off twentyfold, and their changes between like cases by 106%, which missed. The worst are its only two of transition metals: Ti(NMe2)4 with NH3 is ten million times too slow, for no known reason, and Fe(CO)4 with H2, which changes spin, 20,000 times too fast. Its 20 activation energies are off by 7 kJ/mol (42%), which missed. In that order CCSD(T), which lacks that Ti case, is off by 6%, 16%, elevenfold, eightfold and 21%. Four more cases have no calculated rate. Nearly all the rates are of silanes and germanes, and none is of Mo, W, Ru, Rh or Ir, nor of an exchange between centres, a silylation, an addition to an oxo or a transfer of O."], "members": [{"member": "MoH(O)2I + H2 → MoH2(O)2 + HI", "ωB97M-V": 127.9, "PW6B95-D3(BJ)": 142.2, "PBE0-D3(BJ)": 139.1, "r²SCAN-D4": 147.6}, {"member": "MoH(O)2I + SiH4 → MoH2(O)2 + SiH3I", "ωB97M-V": 67.0, "PW6B95-D3(BJ)": 77.4, "PBE0-D3(BJ)": 73.7, "r²SCAN-D4": 80.7}], "agreement": {"margin": 4.0, "all methods": {"on_each_member's_sign": {"agree": 2, "disagree": 0}, "on_each_pair's_order": {"agree": 1, "disagree": 0}}, "PW6B95-D3(BJ) against ωB97M-V": {"on_each_member's_sign": {"agree": 2, "disagree": 0}, "on_each_pair's_order": {"agree": 1, "disagree": 0}, "mean_difference": 12.3, "mean_absolute_difference_as_percent_of_the_mean_size": 12.7, "mean_absolute_difference_in_changes_between_members_as_percent_of_their_mean_size": 6.4}, "PBE0-D3(BJ) against ωB97M-V": {"on_each_member's_sign": {"agree": 2, "disagree": 0}, "on_each_pair's_order": {"agree": 1, "disagree": 0}, "mean_difference": 8.95, "mean_absolute_difference_as_percent_of_the_mean_size": 9.2, "mean_absolute_difference_in_changes_between_members_as_percent_of_their_mean_size": 7.4}, "r²SCAN-D4 against ωB97M-V": {"on_each_member's_sign": {"agree": 2, "disagree": 0}, "on_each_pair's_order": {"agree": 1, "disagree": 0}, "mean_difference": 16.7, "mean_absolute_difference_as_percent_of_the_mean_size": 17.1, "mean_absolute_difference_in_changes_between_members_as_percent_of_their_mean_size": 9.9}}}]}